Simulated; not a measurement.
{"formula": "KBa3RuO6", "space_group": "R-3c", "property": "effective masses", "method": {"name": "r²SCAN without spin–orbit coupling or phonons, as the bare bands' conductivity masses, averaged over each edge's carriers at 300 K", "program": "The DFT code and BoltzTraP2 26.3.1"}, "notes": ["A carrier's mass is the harmonic mean over directions.", "The distance to the next band is the least at one k-point, among the states within 0.1 eV of the edge.", "The moments are held in their order, which a real crystal may have lost at 300 K. Another order, even of nearly the same energy, can halve or double a heavy mass.", "Coordinates of k are in the reciprocal axes of the conventional cell.", "The remaining notes are on the crystal's structure and ground state.", "r²SCAN can choose the wrong magnetic order, or give one to a crystal that really has none."], "caution": "Some of these results are doubtful; see the notes after them.", "structure": {"cell": {"a": 10.072, "c": 12.684}, "sites": [["K", "6a", 0, 0, 0.25], ["Ba", "18e", 0.3596, 0, 0.25], ["Ru", "6b", 0, 0, 0], ["O", "36f", 0.0186, 0.171, 0.4101]], "relaxed_in": "r²SCAN", "starting_structure": "a guess, made by putting other elements into another crystal's structure, and relaxing or resizing it with learned potentials"}, "values": {"electron_mass_mₑ": 20, "electron_masses_by_direction_mₑ": {"in the ab plane": 18, "along c": 24}, "electron_density_of_states_mass_mₑ": 22, "effective_density_of_conduction_states_at_300_K_per_cm3": 2.6e+21, "conduction_bottom_at": "Γ", "distance_to_the_next_conduction_band_of_its_spin_eV": 0.0, "hole_mass_mₑ": 10, "hole_masses_by_direction_mₑ": {"in the ab plane": 8.9, "along c": 16}, "hole_density_of_states_mass_mₑ": 15, "effective_density_of_valence_states_at_300_K_per_cm3": 1.4e+21, "valence_top_at": "zone-boundary point k = (0, 0, 1.5)", "distance_to_the_next_valence_band_of_its_spin_eV": 0.0}, "ground_state": {"method": "r²SCAN", "program": "dft", "energy_above_hull_meV_per_atom": 0, "magnetic_order": "antiferromagnetic"}, "notes_on_the_results": {"notes": ["The conduction band comes within 0.02 eV of its bottom at the zone-boundary point k = (0, 0, 1.5) too.", "Two bands of one spin meet at the conduction bottom, to within 5 meV.", "Two bands of one spin meet at the valence top, to within 5 meV.", "The gap of these bands, 1.61 eV, is well under HSE06's, 2.88, so their edges may be other states than the real ones, or have other shapes.", "A check of the slopes at some points suggests that the interpolation makes the electrons about 11% too heavy.", "The remaining notes are on the crystal's structure and ground state.", "Without a U, the gap in r²SCAN of a compound with moments on an open d shell can be several times too narrow.", "The ground state leaves out spin–orbit coupling, which is strong on Ru, and can change or remove the moments, and with them the order and any gap."], "on_the_method": {"known_error": "We have no test on magnets or on bands as narrow as its electrons' and holes', whose masses depend strongly on the functional, and whose real carriers often hop as small polarons."}}, "run_times": {"this_property": ["r²SCAN single point with band energies, 5 runs (22 atoms, 108 k-points, spin-polarised): from 16 s (bands at 26 k-points) to 72 s (bands at 320 k-points) on 16 vCPUs (Intel Xeon), summing to 4.4 min.", "BoltzTraP2, band interpolation and Boltzmann transport (22 atoms, 12 bands, 284 irreducible k-points): 4 s on 4 vCPUs (AMD EPYC).", "Together these used 71 vCPU-minutes."]}}